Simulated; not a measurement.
{"formula": "TaRuS4", "space_group": "Pmn2_1", "property": "plasma frequency and Fermi velocity", "method": {"name": "r²SCAN+rVV10", "program": "The DFT code and BoltzTraP2 26.3.1", "known_error": "In our tests on 28 metals, its plasma frequencies missed the measured ones by 13% in the median and were mostly too high, most of all in the magnets Fe and FeSn, at 1.7 and 2.6 times the measured."}, "notes": ["BoltzTraP2 interpolated the bands from 7096 irreducible k-points. The sums over the Fermi surface are at 300 K, without spin–orbit coupling. The plasma frequency is Drude's, unscreened. All electrons are taken to have one mean free path λ, which isn't calculated. Correlations that make electrons heavier are left out.", "These are the figures of the magnetic order that is given, and can change much with that order.", "The remaining notes are on the crystal's structure and ground state.", "The magnetic orders were compared without spin–orbit coupling, which is strong on Ru, and can change which is lowest.", "r²SCAN+rVV10 can give a metal moments that are too large, or that the real one lacks, and can choose the wrong order."], "caution": "Some of these results are doubtful; see the notes after them.", "values": {"plasma_frequency_eV": 0.88, "rms_fermi_velocity_1e5_m_per_s": 1.88, "resistivity_times_mean_free_path_1e-16_ohm_m2": 132, "lowest_plasma_frequency_eV": 0.54, "highest_plasma_frequency_eV": 1.23, "resistivity_times_mean_free_path_along_best_axis_1e-16_ohm_m2": 75.7, "resistivity_times_mean_free_path_along_worst_axis_1e-16_ohm_m2": 290}, "structure": {"cell": {"a": 3.359, "b": 11.455, "c": 11.801}, "sites": [["Ru", "2a", 0, 0.0408, 0], ["Ru", "2a", 0, 0.2394, 0.4883], ["Ta", "2a", 0, 0.5533, 0.9942], ["Ta", "2a", 0, 0.7519, 0.4947], ["S", "2a", 0, 0.0562, 0.3901], ["S", "2a", 0, 0.1913, 0.8578], ["S", "2a", 0, 0.356, 0.1079], ["S", "2a", 0, 0.3894, 0.6309], ["S", "2a", 0, 0.5544, 0.3822], ["S", "2a", 0, 0.7006, 0.8554], ["S", "2a", 0, 0.858, 0.0983], ["S", "2a", 0, 0.8997, 0.6334]], "relaxed_in": "r²SCAN+rVV10", "starting_structure": "a guess, made by putting other elements into another crystal's structure, and relaxing or resizing it with learned potentials"}, "ground_state": {"method": "r²SCAN+rVV10", "program": "dft", "energy_above_hull_meV_per_atom": 85, "magnetic_order": "antiferromagnetic", "kind_of_order_is_decided_in_this_method": false}, "notes_on_the_results": {"notes": ["The plasma frequency is 1.23 eV along a, 0.71 along b and 0.54 along c, with a root mean square of 0.88. On their own k-mesh, these sums have 0.16 states per eV and atom at the Fermi level.", "The resistivity times λ is 75.7 × 10⁻¹⁶ Ω m² along a, 165 along b and 290 along c, with a harmonic mean of 132.", "In this method it has few carriers, whose number rests on a slight overlap of the bands, so these figures are only rough.", "The remaining notes are on the crystal's structure and ground state.", "The magnetic order is undecided, since the lowest states are too close to rank with confidence.", "The ground state's bands, in r²SCAN+rVV10, touch or overlap only slightly, and that functional can close a real gap."]}, "run_times": {"this_property": ["r²SCAN+rVV10 single point with band energies, 37 runs (24 atoms, 180 k-points, spin-polarised): from 84 s (bands at 50 k-points) to 3.2 min (bands at 320 k-points) on 16 vCPUs (AMD EPYC), summing to 88 min.", "BoltzTraP2, band interpolation and Boltzmann transport, 5 runs (24 atoms): from 3 s (16 bands, 50 irreducible k-points) to 42 s (18 bands, 2,440 irreducible k-points) on 4 vCPUs, summing to 60 s.", "BoltzTraP2, band interpolation and Boltzmann transport (24 atoms, 18 bands, 7,096 irreducible k-points): 4.9 min on 32 vCPUs (AMD EPYC).", "Together these used 26 vCPU-hours."]}}